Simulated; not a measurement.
{"property": "ideal shear strength", "host": "GaAs", "host_structure": "zinc-blende", "load": "shear on (1 1 1) along [1 1 -2]", "guest": "Si on 1 of 8 Ga sites", "cell": "Ga7SiAs8", "series": ["The ideal strength of zinc-blende GaAs in shear on (1 1 1) along [1 1 -2], with a guest on 1 of 8 Ga sites", "The ideal strength of zinc-blende GaAs in shear on (1 1 1) along [1 1 -2], by its share of Si on Ga sites"], "definition": "The crystal's (1 1 1) planes, whose normal is z, are sheared evenly towards [1 1 -2], which is x, with its atoms and the other five stresses relaxed. The guests form an ordered, neutral superlattice, whether or not so much would dissolve. Its planes of guests can set the peak, so a random solution's strength may be quite different. The ideal strength is the first peak of the true stress against the engineering strain, along a path that keeps the cell's periodicity and the symmetry that the load leaves. It is an upper bound for a crystal with no defects, and real ones usually fail far below it.", "method": "r²SCAN, PBEsol and RPBE each relaxed the crystal and followed its own path, in VASP 6.6.1 (a patched build), in a cell of 16 atoms with 216 k-points and Gaussian smearing of 0.1 eV. All values are from plane waves to 600 eV and the PAW datasets Ga_h, Si and As_d. Stresses were corrected for the basis's Pulay stress. An optimiser of ours relaxed whatever the load's symmetry leaves free, until what was left should change the stress by about 1% or 0.02 GPa, though a point, even the peak, can be some 6% high where the crystal is about to give way. The highest point was then nudged, within that symmetry, and relaxed again more tightly. A fall of under 2% or 0.1 GPa isn't counted as a peak. The peak is the highest calculated point, so its strain can be off by half a step, and its stress can be about 2% low. HSE06 is a single point at r²SCAN's peak, on 8 k-points. Its stress is the slope of its energy along that path, with r²SCAN's change to the finer mesh added, so it only estimates its own peak. The runs had no spin, and at the highest stress a start from parallel moments found no lower state. With no load, the cell was also relaxed from a shake, which found nothing over 0.015 eV lower. It was then relaxed with each unlike bond of the guest pulled open by 1 Å, which found nothing over 0.01 eV lower. The pure host's path, on its own usual k-mesh, was tested near its highest stress, and further back if it was unstable there. The test took the phonons by finite displacements (Phonopy), at the 16 wavevectors of a supercell of 32 atoms with 64 k-points, and long waves in every direction from the elastic constants under that stress. It misses instabilities at other wavevectors, and any that has healed by that strain. Wavevectors are in the conventional cell's reciprocal vectors. Gaps are those on the k-mesh. There is no spin–orbit coupling, zero-point motion or temperature.", "known_errors": "Values of this sort haven't been checked against measurements. In a sample of cases, a finer k-mesh with less smearing moved most peaks by under 1%, but several metals' by up to 7%. Where a curve pauses, the mesh can also decide whether that pause counts as the first peak, and so change the value severalfold. Single points in a second code, our DFT code, on the same structures gave most peak stresses within 2%, and all over 1 GPa within 6%. Where PBEsol's peak was estimated in the same way as HSE06's, as a test, it missed that functional's own by 1% at the median, but by over 10% in a few cases. With free carriers the first slope is less certain than the peak. On the finer mesh with less smearing it rose by 6% with B in Si, though it didn't move with Si in AlN.", "doubts": ["Some of these results are doubtful; see the notes after them."], "peak_stress_GPa": {"r2SCAN": 5.73, "PBEsol": 4.09, "RPBE": 4.55, "HSE06": 5.65}, "agreement": "The methods span 1.64 GPa, or 33% of their mean size.", "strain_at_the_peak_percent": {"r2SCAN": 43.8, "PBEsol": 35.0, "RPBE": 38.5}, "how_the_path_ends": {"r2SCAN, PBEsol and RPBE": "The stress passes through a smooth peak."}, "earlier_instability": "Whether a distortion that the path forbids sets in earlier wasn't tested. In r²SCAN, in the pure host, no tested phonon or long wave is clearly unstable at a strain of 28.0%, where the stress is 97% of its highest.", "pure_host_peak_stress_on_the_same_k_points_GPa": {"r2SCAN": 6.35, "PBEsol": 5.04, "RPBE": 5.3}, "change_from_the_pure_host_percent": {"r2SCAN": -9.9, "PBEsol": -18.8, "RPBE": -14.1}, "agreement_on_the_change": "The methods agree on the sign. They span 8.9 percentage points, or 62% of their mean size.", "unstrained_crystal": {"space_group": "F-43m (216)", "conventional_cell_to_which_the_indices_refer_as_a_mean_over_the_supercell": {"r2SCAN": {"a_ang": 5.679}, "PBEsol": {"a_ang": 5.667}, "RPBE": {"a_ang": 5.821}}, "volume_that_the_guest_adds_good_to_about_1_r2SCAN_ang3": 1.7, "structure_r2SCAN": {"cell_ang": [[-2.318, 4.015, 6.557], [-2.318, -4.015, 6.557], [4.637, 0.0, 6.557]], "atoms_ang": ["As 0.000 0.000 2.432", "Ga 2.332 0.000 3.269", "As 2.344 0.000 5.747", "Ga -1.166 -2.020 3.269", "As -1.172 -2.030 5.747", "Ga 1.166 -2.020 6.567", "As 1.158 -2.006 9.017", "Ga -1.166 2.020 3.269", "As -1.172 2.030 5.747", "Ga 1.166 2.020 6.567", "As 1.158 2.006 9.017", "Ga -2.332 0.000 6.567", "As -2.317 0.000 9.017", "Ga 0.000 0.000 9.836", "As 0.000 0.000 12.293", "Si 0.000 0.000 0.000"]}}, "path_r2SCAN": {"columns": ["strain_percent", "stress_GPa", "energy_meV_per_atom", "volume_change_percent", "strain_along_z_percent", "the_Ga–As_bond_that_stretches_most_ang", "gap_eV"], "rows": ["0.0 | 0.0 | 0.0 | 0.0 | 0.0 | 2.478 | 0.0", "1.4 | 0.27 | 0.3 | 0.0 | 0.1 | 2.476 | 0.0", "3.5 | 0.59 | 1.6 | -0.1 | 0.4 | 2.471 | 0.0", "7.0 | 1.14 | 5.9 | -0.4 | 0.7 | 2.467 | 0.0", "10.5 | 1.79 | 13.2 | -0.8 | 0.8 | 2.465 | 0.0", "14.0 | 2.48 | 23.9 | -1.3 | 0.9 | 2.47 | 0.0", "17.5 | 3.2 | 38.2 | -1.7 | 0.8 | 2.482 | 0.0", "21.0 | 3.86 | 56.2 | -2.2 | 0.6 | 2.496 | 0.0", "24.5 | 4.42 | 77.3 | -2.7 | 0.4 | 2.513 | 0.0", "28.0 | 4.86 | 101.0 | -3.2 | 0.1 | 2.534 | 0.0", "31.5 | 5.17 | 126.7 | -3.8 | -0.2 | 2.56 | 0.0", "35.0 | 5.42 | 153.8 | -4.5 | -0.5 | 2.589 | 0.0", "38.5 | 5.6 | 182.0 | -5.2 | -0.9 | 2.615 | 0.0", "42.0 | 5.71 | 211.1 | -6.1 | -1.5 | 2.644 | 0.0", "43.8 | 5.73 | 225.9 | -6.6 | -1.8 | 2.674 | 0.0", "44.6 | 5.69 | 233.3 | -6.8 | -1.8 | 2.74 | 0.0"]}, "path_PBEsol_strain_percent_and_stress_GPa": "0.0 0.0; 1.4 0.26; 3.5 0.58; 7.0 1.06; 10.5 1.62; 14.0 2.16; 17.5 2.71; 21.0 3.22; 24.5 3.63; 28.0 3.92; 31.5 4.07; 35.0 4.09; 38.5 4.03; 42.0 3.96", "path_RPBE_strain_percent_and_stress_GPa": "0.0 0.0; 1.4 0.28; 3.5 0.7; 7.0 1.36; 10.5 1.96; 14.0 2.51; 17.5 3.0; 21.0 3.43; 24.5 3.82; 28.0 4.13; 31.5 4.35; 35.0 4.5; 38.5 4.55; 42.0 4.51", "at_the_highest_stress_r2SCAN": {"space_group": "Cm (8)", "stresses_xx_yy_zz_yz_xz_xy_GPa_tension_positive": [0.01, 0.0, -0.01, 0.0, 5.73, 0.0], "bonds_in_the_cell_with_their_lengths_unstrained_and_here_ang": ["1 Ga–As: 2.48 to 2.67", "1 Ga–As: 2.48 to 2.64", "4 Ga–As: 2.48 to 2.59", "2 Ga–As: 2.46 to 2.56", "2 Ga–As: 2.45 to 2.53", "4 Ga–As: 2.45 to 2.52", "1 Si–As: 2.43 to 2.46", "5 more sets", "2 Ga–As: 2.46 to 2.43", "2 Si–As: 2.43 to 2.40", "2 Ga–As: 2.45 to 2.41"], "structure": {"cell_ang": [[0.734, 4.146, 6.441], [0.734, -4.146, 6.441], [7.139, 0.0, 6.441]], "atoms_ang": ["As 1.060 0.000 2.242", "Ga 3.492 0.000 3.352", "As 4.778 0.000 5.656", "Ga 0.270 -2.103 3.258", "As 1.531 -2.132 5.523", "Ga 3.899 -2.115 6.562", "As 5.042 -2.091 8.824", "Ga 0.270 2.103 3.258", "As 1.531 2.132 5.523", "Ga 3.899 2.115 6.562", "As 5.042 2.091 8.824", "Ga 0.680 0.000 6.504", "As 1.886 0.000 8.721", "Ga 4.223 0.000 9.764", "As 5.493 0.000 11.988", "Si -0.067 0.000 0.057"]}}, "gaps_there_on_HSE06's_mesh_eV": {"HSE06": 0.0, "r2SCAN": 0.0}, "notes_on_the_results": {"doubts": ["HSE06's estimate is rough, since on its coarser k-mesh the same estimate of r²SCAN's own stress is 13% off.", "The peak is far out, so a distortion that the path forbids may well set in much earlier."]}, "run_times": ["r²SCAN relaxation of the crystal, in VASP, 2 runs (2 atoms): 92 to 220 s each on 16 vCPUs (AMD EPYC).", "r²SCAN relaxations of the crystal with its guest, in VASP (16 atoms): 2,510 s on 32 vCPUs (AMD EPYC).", "r²SCAN relaxation of the crystal, in VASP (16 atoms): 7,057 s on 32 vCPUs (AMD EPYC).", "r²SCAN relaxations along the path, in VASP, 21 runs (16 atoms): 1,239 to 10,758 s each on 32 vCPUs (AMD EPYC, Intel Xeon).", "r²SCAN relaxations along the path, in VASP, 9 runs (2 atoms): 674 to 1,684 s each on 16 vCPUs (AMD EPYC).", "r²SCAN phonons and stiffness of the unstrained crystal, in VASP (32 atoms): 3,883 s on 32 vCPUs (AMD EPYC).", "r²SCAN phonons and stiffness of the strained crystal, in VASP (32 atoms): 16,834 s on 32 vCPUs (AMD EPYC).", "r²SCAN single point at the peak, and a trial of moments, in VASP (16 atoms): 3,128 s on 32 vCPUs (AMD EPYC).", "HSE06 single point at the peak, in VASP (16 atoms): 2,178 s on 32 vCPUs (AMD EPYC).", "r²SCAN single point at the peak, in VASP (16 atoms): 302 s on 32 vCPUs (AMD EPYC).", "PBEsol relaxation of the crystal, in VASP (16 atoms): 202 s on 32 vCPUs (AMD EPYC).", "PBEsol relaxations along the path, in VASP, 4 runs (16 atoms): 584 to 1,379 s each on 32 vCPUs (AMD EPYC, Intel Xeon).", "PBEsol relaxation of the crystal, in VASP (2 atoms): 13 s on 16 vCPUs (AMD EPYC).", "PBEsol relaxations along the path, in VASP (2 atoms): 571 s on 16 vCPUs (AMD EPYC).", "RPBE relaxation of the crystal, in VASP (16 atoms): 196 s on 32 vCPUs (AMD EPYC).", "RPBE relaxations along the path, in VASP, 5 runs (16 atoms): 450 to 3,965 s each on 32 vCPUs (AMD EPYC).", "RPBE relaxation of the crystal, in VASP (2 atoms): 30 s on 16 vCPUs (AMD EPYC).", "RPBE relaxations along the path, in VASP (2 atoms): 781 s on 16 vCPUs (AMD EPYC)."]}